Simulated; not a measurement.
{"formula": "ScHf3Ir12", "space_group": "P4/mmm", "property": "Bader charges", "method": {"name": "r²SCAN, with Bader's analysis of the density", "program": "our DFT code", "known_error": "In our tests on over 100 crystals, our DFT code's and VASP's mean charges of an element differed by 0.01 e in the median, and by about 0.3 e at most, in perchlorates, where our DFT code's match a calculation with all the electrons."}, "notes": ["Sites are numbered by element in the order of the structure's list, and are given only where an element's atoms differ by 0.05 e or more.", "A Bader charge is not an oxidation state: in a salt it's usually smaller, and in an alloy it also counts how the atoms share the space.", "Our own script averages the atoms' charges, and gives any maximum of the density on a bond between two like atoms of a non-metal or metalloid to those atoms.", "Electrons between the atoms, as in an electride, count as an atom's unless the density has a maximum there.", "The values leave out spin–orbit coupling."], "structure": {"cell": {"a": 3.938, "c": 15.735}, "sites": [["Sc", "1a", 0, 0, 0], ["Hf", "1b", 0, 0, 0.5], ["Hf", "2g", 0, 0, 0.2491], ["Ir", "1c", 0.5, 0.5, 0], ["Ir", "1d", 0.5, 0.5, 0.5], ["Ir", "2h", 0.5, 0.5, 0.2495], ["Ir", "4i", 0, 0.5, 0.1246], ["Ir", "4i", 0, 0.5, 0.3747]], "relaxed_in": "r²SCAN", "starting_structure": "a guess, made by putting other elements into another crystal's structure, and relaxing or resizing it with learned potentials"}, "values": {"mean_charges_e": {"Sc": 1.64, "Hf": 1.9, "Ir": -0.61}, "charges_of_unlike_sites_e": {"Ir1": -0.56, "Ir2": -0.63, "Ir3": -0.62, "Ir4": -0.59, "Ir5": -0.63}, "mean_basin_volumes_Å3": {"Sc": 8.7, "Hf": 10.8, "Ir": 16.9}}, "ground_state": {"method": "r²SCAN", "program": "our DFT code", "energy_above_hull_meV_per_atom": 6, "magnetic_order": "none"}, "run_times": {"this_property": ["Our DFT code, r²SCAN single point with Bader charges (16 atoms, 864 k-points): 25 s on 16 vCPUs (AMD EPYC)."]}}